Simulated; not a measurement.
{"step": "H2O* → OH* + H*", "face": "Mo₅Si₃(110)", "method": "r²SCAN+rVV10 single points in two plane-wave PAW programs, our DFT code and VASP 6.6.1 (at 600 eV, mostly on its GW or hard potentials, with real-space projectors and from a rough start in RPBE), on a saddle and the minima on its two sides, as rev-vdW-DF2 made them from a learned potential's path. They share the slab of 54 atoms, the k-mesh and the smearing. Both values are without spin, so that they can be compared. rev-vdW-DF2 found no moment at the saddle, though r²SCAN may have a lower, magnetic state. The minima needn't be the lowest states of the reactants and products, and a star marks what is adsorbed. This tests the programs, and says nothing of the functional's own error.", "bonded": {"before": "O to 2 Mo", "top": "O to 2 Mo; H to 1 Si", "after": "O to 2 Mo; H to 1 Si"}, "top_above_the_minimum_before_it_eV": {"our DFT code": 0.56, "VASP": 0.552, "difference": "0.008 eV, 1.4% of their mean size"}, "top_above_the_minimum_after_it_eV": {"our DFT code": 0.885, "VASP": 0.884, "difference": "0.001 eV, 0.1% of their mean size"}, "run_times": ["r²SCAN+rVV10 single point on a slab in our DFT code, with a search for lower electronic states, 3 runs (57 atoms): 61 to 161 s each on 16 vCPUs (AMD EPYC, Intel Xeon)."]}